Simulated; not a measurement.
{"formula": "Bi6HgO4(AsO4)4", "space_group": "P-1", "property": "orbital make-up of the electronic states", "method": {"name": "r²SCAN, with Löwdin's projections of the states", "program": "our DFT code", "known_error": "In our tests on 61 crystals, our DFT code and VASP agreed within 0.05 eV on a centre and 1 point on a share nine times in ten, but another choice of orbitals often changes a share by 10 to 60% of itself, and typically moves a centre by 0.1 eV, or by 0.3 for an early metal's d and 0.7 for a metal's p."}, "notes": ["Our DFT code projects the states on free atoms' orbitals, made orthogonal by Löwdin's method, and our own script averages over energy, so counts and shares are approximate.", "A shell's centre is the mean energy of the middle 80% of its filled states, over all its element's atoms, and its marks are the means around their 10% and 90% points. Its count includes its share of the bonds, so a formally empty shell has one too.", "What a shell has below the lowest energy that is counted, as in the 2s bands of N, O and F, is left out, so its count can be short.", "Energies are from the valence-band top, and states are counted down to −12 eV, or −17 for Bi 6s, Hg 5d and As 4s. A shell may have gaps between its marks, so its centre is a mean and needn't be a level. Weight in a distant band can pull a mark far out, and the centre too.", "The shares of the highest filled and the lowest empty state are means over any states that are degenerate with them. Those within 0.3 eV can differ, since a flatter band nearby can outweigh that state.", "These states are calculated without spin–orbit coupling, which would split Bi 6p and Hg 5d.", "The remaining notes are on the crystal's structure and ground state.", "With spin–orbit coupling a gap in r²SCAN is usually too narrow, so it needn't be nearer the real one than the gap without."], "caution": "Some of these results are doubtful; see the notes after them.", "values": {"filled_shells": {"Bi 6s": {"electrons_per_atom": 1.8, "centre_eV": -7.77, "lower_mark_eV": -10.0, "upper_mark_eV": -0.7}, "Bi 6p": {"electrons_per_atom": 1.3, "centre_eV": -3.39, "lower_mark_eV": -5.9, "upper_mark_eV": -1.1}, "Hg 5d": {"electrons_per_atom": 9.9, "centre_eV": -4.82, "lower_mark_eV": -5.8, "upper_mark_eV": -2.7}, "As 4s": {"electrons_per_atom": 0.5, "centre_eV": -8.38, "lower_mark_eV": -9.8, "upper_mark_eV": -6.6}, "As 4p": {"electrons_per_atom": 1.2, "centre_eV": -4.7, "lower_mark_eV": -5.9, "upper_mark_eV": -2.6}, "O 2p": {"electrons_per_atom": 5.0, "centre_eV": -2.45, "lower_mark_eV": -6.1, "upper_mark_eV": -0.6}}, "shares_within_0.3_eV_of_the_valence_band_top_percent": {"O 2p": 77, "Bi 6s": 13, "Bi 6p": 5, "Hg 5d": 2, "As 4p": 1, "the rest": 2}, "shares_within_0.3_eV_of_the_conduction_band_bottom_percent": {"O 2p": 25, "Bi 6p": 13, "As 4s": 4, "As 4p": 2, "Hg 5d": 1, "Bi 6s": 1, "the rest": 53}, "shares_of_the_highest_filled_state_percent": {"O 2p": 78, "Bi 6s": 14, "Bi 6p": 4, "Hg 5d": 2, "the rest": 2}, "shares_of_the_lowest_empty_state_percent": {"O 2p": 22, "Bi 6p": 21, "As 4s": 6, "As 4p": 2, "Hg 5d": 1, "Bi 6s": 1, "the rest": 47}}, "structure": {"cell": {"a": 7.056, "b": 7.698, "c": 9.441, "alpha": 105.25, "beta": 95.53, "gamma": 111.57}, "sites": [["Bi", "2i", 0.1943, 0.712, 0.6728], ["Bi", "2i", 0.3469, 0.1346, 0.5142], ["Bi", "2i", 0.4348, 0.7868, 0.0723], ["Hg", "1a", 0, 0, 0], ["As", "2i", 0.0567, 0.2647, 0.7673], ["As", "2i", 0.3464, 0.396, 0.254], ["O", "2i", 0.0707, 0.8138, 0.4142], ["O", "2i", 0.1042, 0.8342, 0.1238], ["O", "2i", 0.1201, 0.2321, 0.2724], ["O", "2i", 0.1538, 0.5136, 0.8354], ["O", "2i", 0.2451, 0.1772, 0.7593], ["O", "2i", 0.3397, 0.9058, 0.8926], ["O", "2i", 0.3565, 0.3215, 0.0703], ["O", "2i", 0.3528, 0.6253, 0.3067], ["O", "2i", 0.4486, 0.9637, 0.6283], ["O", "2i", 0.4497, 0.6026, 0.6336]], "relaxed_in": "r²SCAN", "starting_structure": "a guess, made by putting other elements into another crystal's structure, and relaxing or resizing it with learned potentials"}, "ground_state": {"method": "r²SCAN", "program": "our DFT code", "energy_above_hull_meV_per_atom": 0, "magnetic_order": "none"}, "notes_on_the_results": {"notes": ["The rest of the states lies in shells that aren't named, such as most elements' outer s, or in no orbital, as between the atoms. At the conduction-band bottom it is so large that the named shells are a poor description. Most metals' empty p shells aren't projected on, so their neighbours' counts and shares take in part of that weight.", "The remaining notes are on the crystal's structure and ground state.", "The ground state's band edges weren't searched for again with spin–orbit coupling, so its gap with that may be too wide.", "Without spin–orbit coupling, a wide gap in r²SCAN of an oxide of Bi is typically within about 10% of the measured edge of absorption."]}, "run_times": {"this_property": ["Our DFT code, r²SCAN single point with density of states (31 atoms, 48 k-points, 504-point k-mesh for the density of states): 3.0 min on 16 vCPUs (Intel Xeon)."]}}